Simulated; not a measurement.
{"formula": "CmSF", "space_group": "P4/nmm", "property": "Bader charges", "method": {"name": "r²SCAN, with Bader's analysis of the density", "program": "our DFT code", "known_error": "In our tests on over 100 crystals, our DFT code's and VASP's mean charges of an element differed by 0.01 e in the median, and by about 0.3 e at most, in perchlorates, where our DFT code's match a calculation with all the electrons."}, "notes": ["A Bader charge is not an oxidation state: in a salt it's usually smaller, and in an alloy it also counts how the atoms share the space.", "Our own script averages the atoms' charges, and gives any maximum of the density on a bond between two like atoms of a non-metal or metalloid to those atoms.", "The values leave out spin–orbit coupling.", "The remaining notes are on the crystal's structure and ground state.", "Nearly all the compounds of Cm from which the hull is built are copies of like elements' compounds, so a missing competing phase is likelier than usual.", "The gap in r²SCAN is typically 20 to 30% too narrow, by our tests.", "r²SCAN can choose the wrong magnetic order, or give one to a crystal that really has none."], "structure": {"origin_choice": 2, "cell": {"a": 3.9, "c": 6.93}, "sites": [["Cm", "2c", 0.25, 0.25, 0.232], ["S", "2c", 0.25, 0.25, 0.6475], ["F", "2a", 0.75, 0.25, 0]], "relaxed_in": "r²SCAN", "starting_structure": "a guess, made by putting other elements into another crystal's structure, with its cell estimated from like compounds, by learned potentials and a fit to DFT's volumes"}, "values": {"mean_charges_e": {"Cm": 2.05, "S": -1.23, "F": -0.82}, "mean_basin_volumes_Å3": {"Cm": 17.3, "S": 23.9, "F": 11.4}}, "ground_state": {"method": "r²SCAN", "program": "our DFT code", "energy_above_hull_meV_per_atom": 0, "magnetic_order": "antiferromagnetic"}, "run_times": {"this_property": ["Our DFT code, r²SCAN single point with Bader charges (12 atoms, 192 k-points, spin-polarised): 91 s on 4 vCPUs (Intel Xeon)."]}}